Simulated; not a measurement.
{"property": "segregation of a dopant, solute or vacancy to a planar fault", "host": "GaSb", "host_structure": "zinc-blende", "fault": "coherent twin boundary on (1 1 1)", "guest": "Tl on a site of Ga, neutral", "series": ["Guests on sites of Ga at the coherent twin boundary on (1 1 1) in zinc-blende GaSb"], "definition": "A segregation energy is that of the cell with the guest at a site, less that with it at the reference, 8.4 Å from the fault's middle. A negative one means that the fault binds the guest. The twin is a rotated one, which keeps the crystal's polarity. The record is for this charge alone, which needn't be the stable one.", "method": "r²SCAN, with plane waves and PAW, in a fixed periodic cell of 240 sites, in which the faults lie 18 Å apart and the guest 15.0 Å from its images. The learned potential PET-MAD, which knows no charge, relaxed 20 starts, with the guest or its neighbours pushed off each site. r²SCAN relaxed every atom, from each ideal site, shaken and without symmetry. The plane waves faded out smoothly about a cutoff of 360 eV, with Gaussian smearing of 0.01 eV, and energies are taken to zero width. The k-mesh was 2×2×1, shifted off Γ. The DFT code's search for lower electronic states ran on each final structure, and included magnetic ones. HSE06 and PBEsol repeated the main sites as single points on r²SCAN's structures, at 300 and 300 eV. The structures were scaled by 0.997 for PBEsol, which brings the pure host to that functional's own volume. There is no spin–orbit coupling, and no vibration or temperature. Neighbours are listed out to 3.24 Å, or to 1.22 times the nearest one's distance if that is more.", "known_errors": "No segregation energy has been checked against a measurement. Wider or longer cells moved ten guests' energies by 0.003 eV (3%) on average, and at most by 0.019. A search with about three times the starts, and harder shakes, changed one of 32 cases drawn at random by over 0.01 eV: an interstitial H, by 0.08. None of those guests had a lone pair.", "segregation_energy_on_the_site_nearest_the_fault's_middle_eV": {"r2SCAN": -0.029, "HSE06": -0.024, "PBEsol": -0.026}, "agreement": "The methods agree on the sign. They span 0.005, or 19% of their mean size.", "sites": [{"height_ang": -1.34, "segregation_energy_eV": {"r2SCAN": -0.029, "HSE06": -0.024, "PBEsol": -0.026}, "r2SCAN": {"without_the_guest": {"stacking": "hexagonal", "neighbours_ang": "3 Sb at 2.657, 1 Sb at 2.672", "bader_charge_e": 0.38}, "neighbours_ang": "3 Sb at 2.827, 1 Sb at 2.839", "move_off_the_site_ang": 0.01, "bader_charge_e": 0.12, "gap_on_a_mesh_that_misses_the_band_edges_eV": 1.11}}, {"height_ang": 2.22, "segregation_energy_eV": {"r2SCAN": -0.004, "HSE06": -0.001, "PBEsol": -0.001}, "r2SCAN": {"without_the_guest": {"stacking": "cubic", "neighbours_ang": "4 Sb at 2.655", "bader_charge_e": 0.38}, "neighbours_ang": "1 Sb at 2.822, 3 Sb at 2.828", "move_off_the_site_ang": 0.01, "bader_charge_e": 0.12, "gap_on_a_mesh_that_misses_the_band_edges_eV": 1.1}}, {"height_ang": -4.88, "segregation_energy_eV": {"r2SCAN": 0.003}, "r2SCAN": {"without_the_guest": {"stacking": "cubic", "neighbours_ang": "4 Sb at 2.655", "bader_charge_e": 0.38}, "neighbours_ang": "4 Sb at 2.823", "move_off_the_site_ang": 0.01, "bader_charge_e": 0.12, "gap_on_a_mesh_that_misses_the_band_edges_eV": 1.11}}, {"height_ang": 5.76, "segregation_energy_eV": {"r2SCAN": 0.001}, "r2SCAN": {"without_the_guest": {"stacking": "cubic", "neighbours_ang": "4 Sb at 2.655", "bader_charge_e": 0.38}, "neighbours_ang": "4 Sb at 2.824", "move_off_the_site_ang": 0.0, "bader_charge_e": 0.11, "gap_on_a_mesh_that_misses_the_band_edges_eV": 1.11}}, {"height_ang": -8.42, "role": "the reference", "stands_at_eV": 0.0, "r2SCAN": {"without_the_guest": {"stacking": "cubic", "neighbours_ang": "4 Sb at 2.655", "bader_charge_e": 0.38}, "neighbours_ang": "4 Sb at 2.824", "move_off_the_site_ang": 0.0, "bader_charge_e": 0.11, "gap_on_a_mesh_that_misses_the_band_edges_eV": 1.11}}], "change_in_the_fault's_energy_for_each_percent_of_those_sites_mJ_per_m2": {"about": "It's an estimate for dilute guests spread at random, with no segregation. One part sums the energies on the 3 atomic planes of Ga nearest the fault, and is uncertain by about 0.1, from the reference alone. The other is from the fault's own stress, as each per cent changes the lattice by +0.086%, taken as alike along all axes.", "r2SCAN": 0.0, "its_parts": {"from_the_sites": -0.3, "from_the_lattice": 0.3}}, "relaxation_volume_at_the_reference_from_the_cell's_pressure_r2SCAN_ang3": 14.9, "clean_fault_r2SCAN": {"energy_mJ_per_m2": 21.5, "expansion_along_the_normal_ang": 0.014, "volume_for_each_site_ang3": 28.85}, "perfect_crystal_r2SCAN": {"space_group": "F-43m (216)", "unstrained_cell_to_which_the_indices_refer": {"a_ang": 6.132, "b_ang": 6.132, "c_ang": 6.132, "alpha": 90.0, "beta": 90.0, "gamma": 90.0}, "bulk_modulus_at_fixed_shape_and_sites_GPa": 54, "unstrained_gap_eV": 0.42}, "structures_r2SCAN": {"about": "The atoms are those nearest the guest, in Å from it, with z along the fault's normal.", "cell_ang": [[13.009, -7.511, 0.0], [0.0, 15.021, 0.0], [0.0, 0.0, 35.433]], "at_a_height_of_-1.34_ang": ["Tl 0.000 0.000 0.000", "Sb 2.304 1.330 -0.954", "Sb 0.000 -2.661 -0.954", "Sb -2.305 1.331 -0.954", "Sb -0.001 -0.001 2.839", "Ga 4.381 0.006 -0.008", "Ga -2.185 -3.797 -0.008", "Ga 2.186 -3.796 -0.008", "Ga -4.381 0.006 -0.009", "Ga -2.194 3.791 -0.008", "Ga 2.196 3.791 -0.008", "Ga -2.191 1.266 -3.590", "Ga 2.193 1.266 -3.590", "Ga 0.001 -2.531 -3.590", "Ga 2.190 1.264 3.595", "Ga -0.002 -2.531 3.595", "Ga -2.192 1.264 3.595"], "at_the_reference": ["Tl 0.000 0.000 0.000", "Sb 2.304 1.330 -0.944", "Sb -2.304 1.331 -0.945", "Sb 0.001 -2.661 -0.945", "Sb 0.001 0.001 2.825", "Ga -2.185 -3.795 -0.002", "Ga -4.379 0.003 -0.002", "Ga 2.189 -3.794 -0.002", "Ga -2.191 3.792 -0.002", "Ga 2.195 3.792 -0.001", "Ga 4.381 0.003 -0.002", "Ga -2.190 -1.263 3.580", "Ga 2.192 -1.263 3.580", "Ga 0.001 2.531 3.580", "Ga -2.191 1.266 -3.582", "Ga 2.195 1.266 -3.582", "Ga 0.002 -2.533 -3.582"]}, "run_times": ["r²SCAN relaxation of the perfect crystal, in the DFT code (2 atoms): 9 s on 8 vCPUs (AMD EPYC).", "r²SCAN relaxation of a fault, with single points of it and of the perfect crystal, in the DFT code (20 atoms): 244 s on 16 vCPUs (Intel Xeon).", "a search of a guest's sites and forms on the learned potential PET-MAD (240 atoms): 134 s on 16 vCPUs (AMD EPYC).", "r²SCAN runs of the wide cell without a guest, in the DFT code, 2 runs (240 atoms): 53 to 748 s each on 16 vCPUs (AMD EPYC, Intel Xeon).", "r²SCAN relaxation and single point of a guest at one site, in the DFT code, 5 runs (240 atoms): 850 to 1,529 s each on 16 vCPUs (AMD EPYC, Intel Xeon).", "HSE06 single points on r²SCAN's structures, in the DFT code (240 atoms): 109 s on one H100.", "PBEsol search for the perfect crystal's volume, in the DFT code (2 atoms): 5 s on 8 vCPUs (AMD EPYC).", "PBEsol single points on r²SCAN's structures, in the DFT code, 3 runs (240 atoms): 417 to 489 s each on 16 vCPUs (AMD EPYC, Intel Xeon)."]}